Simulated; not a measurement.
{"formula": "LaIrF7", "space_group": "P2_1/c", "property": "altermagnetism and spin splitting", "method": {"name": "r²SCAN", "program": "dft", "known_error": "Its classing of a given order agreed with a second analysis for all 137 antiferromagnets in our tests, so it is as sure as the calculated order and structure."}, "notes": ["These values belong to the calculated collinear order, which may well not be the real one, and another order would have others.", "The values leave out spin–orbit coupling.", "The remaining notes are on the crystal's structure and ground state.", "With spin–orbit coupling a gap in r²SCAN is usually too narrow, so it needn't be nearer the real one than the gap without.", "The magnetic orders were compared without spin–orbit coupling, which is strong on Ir, and can change which is lowest.", "r²SCAN can choose the wrong magnetic order, or give one to a crystal that really has none."], "caution": "The crystal's structure or ground state is in some doubt; see the notes after the results.", "structure": {"cell": {"a": 9.299, "b": 5.6, "c": 12.555, "beta": 118.55}, "sites": [["La", "4e", 0.1906, 0.2463, 0.2663], ["Ir", "4e", 0.2725, 0.7454, 0.0429], ["F", "4e", 0.0379, 0.7424, 0.9513], ["F", "4e", 0.0395, 0.6046, 0.7323], ["F", "4e", 0.2575, 0.5566, 0.1699], ["F", "4e", 0.2683, 0.0301, 0.1267], ["F", "4e", 0.2901, 0.5617, 0.4178], ["F", "4e", 0.2814, 0.0433, 0.4625], ["F", "4e", 0.4927, 0.2342, 0.3639]], "relaxed_in": "r²SCAN", "starting_structure": "a guess, made by putting other elements into another crystal's structure, and relaxing or resizing it with learned potentials"}, "values": {"is_altermagnet": false, "largest_spin_moment_within_a_sphere_μB": 0.51, "best_other_order_less_best_altermagnet_meV_per_magnetic_atom": -2.0}, "ground_state": {"method": "r²SCAN", "program": "dft", "energy_above_hull_meV_per_atom": 0, "magnetic_order": "antiferromagnetic", "kind_of_order_is_decided_in_this_method": false}, "notes_on_the_results": {"notes": ["In the calculated order, spins are opposed in all of the Ir–Ir pairs at 5.40 Å and in all at 5.45 Å. The real crystal's pattern can be another.", "It isn't an altermagnet, since an inversion takes one spin's atoms to the other's, which makes the two spins' bands the same at every k-point. Of the orders that were searched, the best altermagnet lies 2 meV per Ir higher. That compares the best order of each sort on the structure and k-points of the search's rougher runs, and so leaves out what each gains by relaxing.", "The remaining notes are on the crystal's structure and ground state.", "The magnetic order is undecided, since the lowest states are too close to rank with confidence.", "The gap depends on the order: in r²SCAN and on the same k-points, another state, with a net moment of 0.5 μB per formula unit, has a gap that is 0.11 eV narrower.", "The ground state's band edges weren't searched for again with spin–orbit coupling, so its gap with that may be too wide.", "Without a U, the gap in r²SCAN of a compound with moments on an open d shell can be several times too narrow."]}}